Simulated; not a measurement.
{"material": "amorphous Si₆₇Al₃₃ oxynitride with 32% N", "family": "silicate, aluminate and oxynitride glasses", "design": {"Al": 33, "Mg": 0, "Sr": 0, "La": 0, "Y": 0, "Sc": 0, "Ta": 0, "Ti": 0, "nitrogen": 32}, "nominal_atomic_percent": {"Si": 25.95, "Al": 12.78, "O": 41.66, "N": 19.61}, "method": "One small cell of this glass, which a learned potential quenched from the melt. r²SCAN in the DFT code relaxed the atoms without spin, in a cell whose volume the potential had set, and HSE06 was run on the result. A gap lies between a cell's highest filled and lowest empty levels at Γ, so tail and defect states count. The formation energy is from the elements' crystals and O₂ and N₂ molecules, with no correction. The quench is many orders of magnitude faster than any real melt's, and the glass has no hydrogen or pores, so a deposited film may be denser or lighter. This composition may crystallise, unmix or lose nitrogen when it is really melted.", "check_against_measurements": "None of these values has been checked against measurements.", "atoms_in_the_cell": {"Al": 10, "N": 16, "O": 33, "Si": 21}, "shows_crystalline_order": false, "formation_energy_ev_per_atom": -2.3, "r2scan_gap_ev": 3.747, "hse06_gap_ev": 4.702, "relaxation": {"converged": true, "steps": 7, "energy_change_ev": -0.132, "largest_force_left_ev_per_angstrom": 0.024}, "structure_from_the_learned_potential": {"cubic_cell_side_angstrom": 9.971, "positions_angstrom": {"Al": [[2.171, 1.221, 7.884], [3.117, 9.605, 0.673], [5.954, 3.389, 1.294], [8.203, 3.328, 8.674], [1.347, 7.236, 3.666], [6.643, 3.144, 4.437], [2.373, 7.645, 6.308], [1.479, 4.214, 8.636], [3.704, 6.277, 2.853], [9.213, 6.496, 1.302]], "N": [[0.7, 1.198, 3.925], [4.644, 9.478, 1.722], [4.357, 3.487, 0.362], [6.871, 7.378, 6.439], [7.902, 1.566, 8.177], [1.353, 3.099, 2.018], [7.685, 4.914, 7.893], [2.58, 5.456, 9.334], [7.507, 9.54, 2.235], [8.086, 2.121, 3.962], [9.113, 6.408, 5.972], [3.38, 0.521, 3.995], [0.374, 3.973, 4.581], [6.981, 4.783, 5.15], [5.648, 8.813, 4.306], [6.491, 1.728, 1.65]], "O": [[1.632, 7.549, 7.808], [8.371, 8.71, 4.587], [9.935, 7.328, 2.689], [1.655, 6.333, 5.287], [8.946, 9.209, 7.022], [7.674, 6.561, 0.338], [9.16, 4.756, 1.782], [4.793, 5.989, 4.13], [6.197, 9.889, 9.556], [2.689, 8.069, 0.13], [3.079, 7.915, 3.245], [5.989, 9.828, 6.914], [9.615, 1.81, 6.231], [0.617, 0.759, 8.312], [5.278, 2.037, 8.184], [2.665, 2.893, 8.289], [2.974, 3.256, 4.202], [1.752, 0.331, 1.517], [3.327, 0.837, 9.278], [0.757, 4.539, 7.145], [5.258, 2.311, 5.097], [5.372, 5.712, 9.051], [4.447, 5.906, 1.4], [0.358, 6.71, 9.957], [4.042, 8.077, 6.334], [9.938, 3.481, 9.514], [7.122, 6.832, 3.122], [7.159, 3.952, 0.101], [6.214, 4.156, 2.884], [9.31, 1.807, 1.596], [1.505, 8.786, 5.157], [2.561, 1.273, 6.102], [2.114, 5.515, 3.018]], "Si": [[6.301, 5.574, 3.805], [6.139, 0.106, 1.212], [7.536, 5.731, 6.424], [4.258, 9.181, 3.341], [3.749, 1.974, 4.798], [9.229, 0.782, 7.453], [0.424, 5.288, 5.788], [4.111, 5.191, 0.01], [9.876, 3.492, 1.204], [4.029, 2.386, 9.143], [1.793, 7.004, 9.322], [6.971, 5.51, 9.336], [9.608, 2.359, 4.714], [1.701, 3.988, 3.459], [7.874, 1.274, 2.497], [6.373, 0.8, 8.184], [8.463, 8.002, 6.05], [1.88, 0.335, 4.787], [5.583, 8.47, 6.052], [7.173, 8.45, 3.518], [0.954, 1.438, 2.256]]}}, "structure_relaxed_by_dft": {"cubic_cell_side_angstrom": 9.971, "positions_angstrom": {"Al": [[2.168, 1.245, 7.876], [3.105, 9.597, 0.662], [5.968, 3.399, 1.295], [8.169, 3.335, 8.674], [1.366, 7.216, 3.634], [6.634, 3.13, 4.443], [2.371, 7.655, 6.315], [1.481, 4.249, 8.63], [3.735, 6.25, 2.873], [9.223, 6.499, 1.277]], "N": [[0.711, 1.22, 3.921], [4.627, 9.491, 1.718], [4.366, 3.508, 0.374], [6.85, 7.363, 6.422], [7.898, 1.562, 8.166], [1.369, 3.099, 2.002], [7.702, 4.938, 7.912], [2.6, 5.478, 9.311], [7.478, 9.533, 2.234], [8.083, 2.103, 3.966], [9.1, 6.409, 5.976], [3.372, 0.496, 3.997], [0.382, 3.978, 4.587], [6.996, 4.755, 5.171], [5.646, 8.812, 4.302], [6.495, 1.727, 1.618]], "O": [[1.626, 7.596, 7.814], [8.354, 8.745, 4.606], [0.008, 7.332, 2.643], [1.649, 6.346, 5.279], [8.923, 9.198, 7.032], [7.67, 6.568, 0.37], [9.196, 4.76, 1.796], [4.807, 5.969, 4.159], [6.192, 9.87, 9.549], [2.661, 8.053, 0.175], [3.089, 7.893, 3.266], [5.967, 9.826, 6.91], [9.619, 1.814, 6.224], [0.624, 0.733, 8.285], [5.29, 2.045, 8.212], [2.674, 2.909, 8.281], [2.994, 3.244, 4.173], [1.732, 0.324, 1.499], [3.322, 0.85, 9.275], [0.753, 4.559, 7.136], [5.251, 2.276, 5.094], [5.394, 5.719, 9.058], [4.466, 5.93, 1.403], [0.34, 6.65, 9.904], [4.034, 8.076, 6.343], [9.942, 3.474, 9.509], [7.128, 6.825, 3.174], [7.176, 3.962, 0.112], [6.212, 4.147, 2.901], [9.317, 1.801, 1.608], [1.478, 8.809, 5.194], [2.548, 1.3, 6.085], [2.13, 5.503, 3.009]], "Si": [[6.317, 5.561, 3.833], [6.13, 0.093, 1.201], [7.532, 5.731, 6.435], [4.262, 9.162, 3.339], [3.748, 1.955, 4.791], [9.22, 0.768, 7.438], [0.419, 5.315, 5.782], [4.121, 5.218, 0.005], [9.882, 3.498, 1.196], [4.03, 2.408, 9.157], [1.78, 7.012, 9.316], [6.986, 5.525, 9.354], [9.604, 2.364, 4.709], [1.706, 3.983, 3.454], [7.857, 1.265, 2.497], [6.363, 0.786, 8.184], [8.44, 7.998, 6.049], [1.874, 0.331, 4.787], [5.567, 8.462, 6.047], [7.179, 8.443, 3.526], [0.96, 1.443, 2.251]]}}, "run_times": ["a learned potential's quench at 7 K/ps in LAMMPS, 4 melts to a run, 4 runs (400 to 403 atoms): 4,763 to 5,131 s each on 4 vCPUs (AMD EPYC).", "a learned potential's quench of 6 small cells in LAMMPS (80 atoms): 261 s on 4 vCPUs (AMD EPYC).", "r²SCAN relaxation, 6 runs (80 atoms): 17 to 33 s each on 16 vCPUs (AMD EPYC, Intel Xeon).", "r²SCAN single point, 6 runs (80 atoms): 5 to 10 s each on 16 vCPUs (AMD EPYC).", "HSE06 single point, 6 runs (80 atoms): 11 to 16 s each on 16 vCPUs (AMD EPYC)."]}